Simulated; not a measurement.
{"formula": "RaBi2F8", "space_group": "C2/m", "property": "band gap", "method": {"name": "HSE06, without phonons or spin–orbit coupling, but for the values that name the coupling", "program": "dft", "known_error": "In our tests on 56 compounds of Tl, Pb or Bi, HSE06 without spin–orbit coupling missed the measured gap by 0.5 eV on average, and was usually too wide."}, "notes": ["HSE06's band edges were sought on its k-mesh, at points where the ground state's bands lie at or near their edges, and where its own levels pointed to a narrower gap. So a place that symmetry doesn't fix is usually taken from those bands, and is only rough.", "The change that spin–orbit coupling makes to the gap is from HSE06 made self-consistent with it.", "In our tests on 16 gaps under 4 eV, HSE06 with the coupling was 0.2 eV narrower than measured on average, and it can be 1 eV narrower in an ionic crystal.", "Coordinates of k are in the reciprocal axes of the conventional cell.", "The remaining notes are on the crystal's structure and ground state.", "Nearly all the compounds of Ra from which the hull is built are copies of like elements' compounds, so a missing competing phase is likelier than usual."], "structure": {"cell": {"a": 7.224, "b": 10.941, "c": 4.418, "beta": 99.84}, "sites": [["Ra", "2a", 0, 0, 0], ["Bi", "4h", 0, 0.3247, 0.5], ["F", "4g", 0, 0.2569, 0], ["F", "4i", 0.3906, 0, 0.2181], ["F", "8j", 0.1862, 0.138, 0.5603]], "relaxed_in": "r²SCAN", "starting_structure": "a guess, made by putting other elements into another crystal's structure, with its cell estimated from like compounds, by learned potentials and a fit to DFT's volumes"}, "values": {"band_gap_eV": 5.68, "gap_type": "indirect", "valence_top_at": "near k = (0.36, 0.04, −0.51)", "conduction_bottom_at": "zone-boundary point k = (0, 0, 0.5)", "least_direct_gap_eV": 5.74, "least_direct_gap_at": "near k = (0.15, 0, −0.51)", "band_gap_with_spin_orbit_eV": 4.87, "least_direct_gap_with_spin_orbit_eV": 4.92}, "ground_state": {"method": "r²SCAN", "program": "dft", "energy_above_hull_meV_per_atom": 0, "band_gap_eV": 4.83, "band_gap_with_spin_orbit_eV": 4.05, "magnetic_order": "none"}, "run_times": {"this_property": ["HSE06 single point with band energies, 2 runs (11 atoms): 9 s (36 k-points, bands at 6 k-points) and 13 s (24 k-points, bands at 5 k-points) on 16 vCPUs.", "HSE06+SOC single point with band energies (11 atoms, 24 k-points, bands at 5 k-points): 3.8 min on 32 vCPUs (Intel Xeon).", "Together these used 2.1 vCPU-hours."]}}